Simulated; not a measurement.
{"series": "Pairs of N on a site of O with a defect on a site of Ga in β-Ga2O3, at the charge +1", "what_changes": "the partner", "about": "These values are gathered from the members' own records, and the series may have further members that aren't given here. A pair of members is compared in the methods that have both. The methods disagree on it if two put it in opposite orders, each by more than any stated margin, and it's otherwise too close to tell if one is within that margin. Signs are counted likewise. A percentage is null where the mean size is within the margin. Agreement between methods doesn't show that they're right.", "quantities": [{"quantity": "the relaxation volume with the Fermi level tied to the conduction band's edge, in Å³", "methods_and_checks": ["Plane-wave PAW DFT, from supercells' stresses, with each method on its own lattice. Against measurements, and as a share of their mean size, HSE06 missed the volumes of 12 dopants in Si, Ge, GaAs and diamond by 20% on average, the pressure shifts of 16 levels in Si, Ge, GaAs and InP by 19%, and the traceless dipoles of 6 defects in Si and diamond by 26%, with every clear sign right. Most of those levels' shifts are largely the band's own. No other host was checked, and so no oxide or nitride."], "members": [{"member": "Ge on a site of Ga", "HSE06": 8.4, "DD-r²SCAN": 8.2, "r²SCAN": 8.0}, {"member": "Hf on a site of Ga", "note": "In the search this pair lay above its separated parts at every Fermi level, so it isn't bound, and would last only while they can't move.", "HSE06": 17.6, "DD-r²SCAN": 17.5, "r²SCAN": 17.0}, {"member": "Li on a site of Ga", "HSE06": 13.8, "DD-r²SCAN": 12.5, "r²SCAN": 12.6}, {"member": "Si on a site of Ga", "note": "In the search this pair lay above its separated parts at every Fermi level, so it isn't bound, and would last only while they can't move.", "HSE06": 4.8, "DD-r²SCAN": 4.8, "r²SCAN": 4.4}, {"member": "Sn on a site of Ga", "HSE06": 15.7, "DD-r²SCAN": 15.4, "r²SCAN": 15.5}, {"member": "Ti on a site of Ga", "note": "In the search this pair lay above its separated parts at every Fermi level, so it isn't bound, and would last only while they can't move.", "HSE06": 10.8, "DD-r²SCAN": 10.9, "r²SCAN": 10.7}, {"member": "Zr on a site of Ga", "note": "In the search this pair lay above its separated parts at every Fermi level, so it isn't bound, and would last only while they can't move.", "HSE06": 17.9, "DD-r²SCAN": 17.8, "r²SCAN": 17.4}], "agreement": {"margin": 0.7, "all methods": {"on_each_member's_sign": {"agree": 7, "disagree": 0}, "on_each_pair's_order": {"agree": 20, "disagree": 0, "too_close_to_tell": 1}}, "DD-r²SCAN against HSE06": {"on_each_member's_sign": {"agree": 7, "disagree": 0}, "on_each_pair's_order": {"agree": 20, "disagree": 0, "too_close_to_tell": 1}, "mean_difference": -0.271, "mean_absolute_difference_as_percent_of_the_mean_size": 2.4, "mean_absolute_difference_in_changes_between_members_as_percent_of_their_mean_size": 7.8}, "r²SCAN against HSE06": {"on_each_member's_sign": {"agree": 7, "disagree": 0}, "on_each_pair's_order": {"agree": 20, "disagree": 0, "too_close_to_tell": 1}, "mean_difference": -0.486, "mean_absolute_difference_as_percent_of_the_mean_size": 3.8, "mean_absolute_difference_in_changes_between_members_as_percent_of_their_mean_size": 6.7}}}]}